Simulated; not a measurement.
{"formula": "LaNb6Sn6", "space_group": "P6/mmm", "property": "orbital make-up of the electronic states", "method": {"name": "r²SCAN, with Löwdin's projections of the states", "program": "our DFT code", "known_error": "In our tests on 61 crystals, our DFT code and VASP agreed within 0.05 eV on a centre and 1 point on a share nine times in ten, but another choice of orbitals often changes a share by 10 to 60% of itself, and typically moves a centre by 0.1 eV, or by 0.3 for an early metal's d and 0.7 for a metal's p."}, "notes": ["Our DFT code projects the states on free atoms' orbitals, made orthogonal by Löwdin's method, and our own script averages over energy, so counts and shares are approximate.", "A shell's centre is the mean energy of the middle 80% of its filled states, over all its element's atoms, and its marks are the means around their 10% and 90% points. Its count includes its share of the bonds, so a formally empty shell has one too.", "Energies are from the Fermi level, and states are counted down to −12 eV, or −17 for La 5d, Nb 4d, Sn 5s and Sn 5p. A shell may have gaps between its marks, so its centre is a mean and needn't be a level. Weight in a distant band can pull a mark far out, and the centre too.", "Densities of states are of both spins, and are converged to about 5%, except beside narrow peaks and in dips. Those at the Fermi level are averaged over about 0.1 eV, so beside a steep edge they take in its tail.", "The rest of the states lies in shells that aren't named, such as most elements' outer s, or in no orbital, as between the atoms. Most metals' empty p shells aren't projected on, so their neighbours' counts and shares take in part of that weight.", "The d shell of La is wide enough to take in part of the neighbours' states, so its weight in the filled states and at the Fermi level can be too high.", "The f shell of La is empty in the free atom, so its count is mixed in from other states, and its weight in the filled states and at the Fermi level depends much on the projection.", "These states are calculated without spin–orbit coupling, which would split Sn 5p."], "values": {"filled_shells": {"La 5d": {"electrons_per_atom": 2.4, "centre_eV": -1.99, "lower_mark_eV": -6.6, "upper_mark_eV": -0.5}, "La 4f": {"electrons_per_atom": 0.1, "centre_eV": -1.73, "lower_mark_eV": -4.7, "upper_mark_eV": -0.4}, "Nb 4d": {"electrons_per_atom": 4.3, "centre_eV": -1.86, "lower_mark_eV": -4.8, "upper_mark_eV": -0.5}, "Sn 5s": {"electrons_per_atom": 1.3, "centre_eV": -7.5, "lower_mark_eV": -9.2, "upper_mark_eV": -4.2}, "Sn 5p": {"electrons_per_atom": 2.7, "centre_eV": -2.57, "lower_mark_eV": -5.6, "upper_mark_eV": -0.8}}, "states_at_the_fermi_level_per_eV_per_atom": 0.25, "mean_states_per_eV_per_atom_in_ranges_from_the_fermi_level": {"−1.5 to 0 eV": 0.91, "−0.3 to 0 eV": 0.38, "0 to 0.3 eV": 0.22, "0 to 1.5 eV": 0.52}, "shares_at_the_fermi_level_percent": {"Nb 4d": 75, "Sn 5p": 15, "La 5d": 4, "Sn 5s": 2, "La 4f": 1, "the rest": 3}, "states_at_the_fermi_level_per_eV_per_atom_of_its_element": {"La 5d": 0.13, "La 4f": 0.037, "Nb 4d": 0.41, "Sn 5s": 0.01, "Sn 5p": 0.082}}, "structure": {"cell": {"a": 5.822, "c": 9.64}, "sites": [["La", "1a", 0, 0, 0], ["Nb", "6i", 0.5, 0, 0.251], ["Sn", "2c", "1/3", "2/3", 0], ["Sn", "2d", "1/3", "2/3", 0.5], ["Sn", "2e", 0, 0, 0.3338]], "relaxed_in": "r²SCAN", "starting_structure": "a guess, made by putting other elements into another crystal's structure, and relaxing or resizing it with learned potentials"}, "ground_state": {"method": "r²SCAN", "program": "our DFT code", "energy_above_hull_meV_per_atom": 0, "magnetic_order": "none"}, "notes_on_the_results": {"notes": ["Within 1.5 eV of the Fermi level the density of states, per eV and atom and averaged over about 0.1 eV, is highest (1.38) at the lower end of that range. Within 1.5 eV of the Fermi level it is lowest (0.21) at +0.10 eV."]}, "run_times": {"this_property": ["Our DFT code, r²SCAN single point with density of states (13 atoms, 196 k-points, 1,183-point k-mesh for the density of states): 22 s on 16 vCPUs (AMD EPYC)."]}}